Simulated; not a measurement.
{"series": "Ta in conducting borides, oxides and phosphides, between the sites", "what_changes": "the host", "about": "These values are gathered from the members' own records, and the series may have further members that aren't given here. A pair of members is compared in the methods that have both. The methods disagree on it if two put it in opposite orders, each by more than any stated margin, and it's otherwise too close to tell if one is within that margin. Signs are counted likewise. A percentage is null where the mean size is within the margin. Agreement between methods doesn't show that they're right.", "quantities": [{"quantity": "the solution energy from the guest's element, in eV", "methods_and_checks": [{"for": ["TiB₂", "ZrB₂", "NbB₂", "MoP", "HfB₂", "IrO₂"], "about": "Calculated in the DFT code at 0 K, at r²SCAN's structures, which began from a learned potential's search. The other methods are single points. These solution energies haven't been checked against measurements."}, {"for": ["RuO₂"], "about": "The other methods are single points. These solution energies haven't been checked against measurements."}], "members": [{"member": "TiB₂", "note": "In its lowest form the guest has taken a host atom's site, and pushed that atom out. Its own record lists a doubt.", "r²SCAN": 11.67, "PBEsol": 11.33, "RPBE": 11.31, "optB86b-vdW": 11.21}, {"member": "ZrB₂", "note": "Its own record lists a doubt.", "r²SCAN": 13.09, "PBEsol": 13.31, "RPBE": 12.78, "optB86b-vdW": 13.03}, {"member": "NbB₂", "note": "Its own record lists a doubt.", "r²SCAN": 11.23, "PBEsol": 11.46, "RPBE": 10.89, "optB86b-vdW": 11.06}, {"member": "MoP", "note": "In its lowest form the guest has taken a host atom's site, and pushed that atom out.", "r²SCAN": 6.94, "PBEsol": 7.07, "RPBE": 6.59, "optB86b-vdW": 6.82}, {"member": "RuO₂"}, {"member": "HfB₂", "note": "In its lowest form the guest has taken a host atom's site, and pushed that atom out. Its own record lists a doubt.", "r²SCAN": 14.63, "PBEsol": 14.6, "RPBE": 13.91, "optB86b-vdW": 14.24}, {"member": "IrO₂", "r²SCAN": -0.24, "PBEsol": 0.44, "RPBE": 0.32, "optB86b-vdW": 0.2}]}, {"quantity": "the migration barrier as an interstitial, along the easiest direction, in eV", "methods_and_checks": [{"for": ["TiB₂", "ZrB₂", "NbB₂", "MoP", "HfB₂", "IrO₂"], "about": "Calculated in the DFT code at 0 K, at r²SCAN's structures, which began from a learned potential's search. The other methods are single points. Interstitials' barriers in compounds haven't been checked against measurements."}, {"for": ["RuO₂"], "about": "The other methods are single points. Interstitials' barriers in compounds haven't been checked against measurements."}], "members": [{"member": "TiB₂", "note": "In its lowest form the guest has taken a host atom's site, and pushed that atom out. Its own record lists a doubt.", "r²SCAN": 3.68, "PBEsol": 3.74, "RPBE": 3.45, "optB86b-vdW": 3.61}, {"member": "ZrB₂", "note": "Its own record lists a doubt.", "r²SCAN": 1.88, "PBEsol": 1.62, "RPBE": 1.64, "optB86b-vdW": 1.69}, {"member": "NbB₂", "note": "Its own record lists a doubt.", "r²SCAN": 1.32, "PBEsol": 1.16, "RPBE": 1.21, "optB86b-vdW": 1.15}, {"member": "MoP", "note": "In its lowest form the guest has taken a host atom's site, and pushed that atom out.", "r²SCAN": 1.37, "PBEsol": 1.3, "RPBE": 1.35, "optB86b-vdW": 1.32}, {"member": "RuO₂"}, {"member": "HfB₂", "note": "In its lowest form the guest has taken a host atom's site, and pushed that atom out. Its own record lists a doubt.", "r²SCAN": 1.81, "PBEsol": 1.65, "RPBE": 1.68, "optB86b-vdW": 1.73}, {"member": "IrO₂", "note": "Its own record lists a doubt.", "r²SCAN": 0.77, "PBEsol": 0.88, "RPBE": 0.68, "optB86b-vdW": 0.83}]}]}